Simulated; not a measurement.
{"series": "Ordered monolayers: R = phenyl; Si(111), with one H on each top Si atom; 3.13 molecules per nm²", "what_changes": "the head", "about": "These values are gathered from the members' own records, and the series may have further members that aren't given here. A pair of members is compared in the methods that have both. The methods disagree on it if two put it in opposite orders, each by more than any stated margin, and it's otherwise too close to tell if one is within that margin. Signs are counted likewise. A percentage is null where the mean size is within the margin. Agreement between methods doesn't show that they're right.", "quantities": [{"quantity": "the energy of the equation, per molecule, in eV", "methods_and_checks": ["Plane-wave PAW DFT in VASP 6.6.1, at 0 K with no vibrations. rev-vdW-DF2 relaxed the structures, and r²SCAN+rVV10, optB88-vdW and BEEF-vdW are single points on those. These calculations missed our marks against measured monolayers, as their changes of work function are off by 69 to 87%, mostly too negative, and their energies are unchecked. A second, harder search of 55 random layers found a packing over 0.1 eV lower for 3 of them, by up to 0.3 eV (16%). It moved their changes of work function, which depend strongly on the packing, by about 0.14 eV (12%) on average, and by up to 1.6 eV."], "members": [{"member": "Si–H* + R–CH=CH₂ → Si–CH₂CH₂R*", "rev-vdW-DF2": -1.57, "r²SCAN+rVV10": -1.65, "optB88-vdW": -1.67, "BEEF-vdW": -1.36}, {"member": "Si–H* + R–C≡CH → Si–CH=CHR*", "rev-vdW-DF2": -2.36, "r²SCAN+rVV10": -2.47, "optB88-vdW": -2.45, "BEEF-vdW": -2.17}], "agreement": {"margin": 0.1, "all methods": {"on_each_member's_sign": {"agree": 2, "disagree": 0}, "on_each_pair's_order": {"agree": 1, "disagree": 0}}, "r²SCAN+rVV10 against rev-vdW-DF2": {"on_each_member's_sign": {"agree": 2, "disagree": 0}, "on_each_pair's_order": {"agree": 1, "disagree": 0}, "mean_difference": -0.095, "mean_absolute_difference_as_percent_of_the_mean_size": 4.8, "mean_absolute_difference_in_changes_between_members_as_percent_of_their_mean_size": 3.8}, "optB88-vdW against rev-vdW-DF2": {"on_each_member's_sign": {"agree": 2, "disagree": 0}, "on_each_pair's_order": {"agree": 1, "disagree": 0}, "mean_difference": -0.095, "mean_absolute_difference_as_percent_of_the_mean_size": 4.8, "mean_absolute_difference_in_changes_between_members_as_percent_of_their_mean_size": 1.3}, "BEEF-vdW against rev-vdW-DF2": {"on_each_member's_sign": {"agree": 2, "disagree": 0}, "on_each_pair's_order": {"agree": 1, "disagree": 0}, "mean_difference": 0.2, "mean_absolute_difference_as_percent_of_the_mean_size": 10.2, "mean_absolute_difference_in_changes_between_members_as_percent_of_their_mean_size": 2.5}}}, {"quantity": "the change of work function, in eV", "methods_and_checks": ["Plane-wave PAW DFT in VASP 6.6.1, at 0 K with no vibrations. rev-vdW-DF2 relaxed the structures, and r²SCAN+rVV10, optB88-vdW and BEEF-vdW are single points on those. These calculations missed our marks against measured monolayers, as their changes of work function are off by 69 to 87%, mostly too negative, and their energies are unchecked. A second, harder search of 55 random layers found a packing over 0.1 eV lower for 3 of them, by up to 0.3 eV (16%). It moved their changes of work function, which depend strongly on the packing, by about 0.14 eV (12%) on average, and by up to 1.6 eV."], "members": [{"member": "Si–H* + R–CH=CH₂ → Si–CH₂CH₂R*", "rev-vdW-DF2": -0.42, "r²SCAN+rVV10": -0.41, "optB88-vdW": -0.42, "BEEF-vdW": -0.41}, {"member": "Si–H* + R–C≡CH → Si–CH=CHR*", "rev-vdW-DF2": -0.81, "r²SCAN+rVV10": -0.83, "optB88-vdW": -0.81, "BEEF-vdW": -0.8}], "agreement": {"margin": 0.3, "all methods": {"on_each_member's_sign": {"agree": 2, "disagree": 0}, "on_each_pair's_order": {"agree": 1, "disagree": 0}}, "r²SCAN+rVV10 against rev-vdW-DF2": {"on_each_member's_sign": {"agree": 2, "disagree": 0}, "on_each_pair's_order": {"agree": 1, "disagree": 0}, "mean_difference": -0.005, "mean_absolute_difference_as_percent_of_the_mean_size": 2.4, "mean_absolute_difference_in_changes_between_members_as_percent_of_their_mean_size": 7.7}, "optB88-vdW against rev-vdW-DF2": {"on_each_member's_sign": {"agree": 2, "disagree": 0}, "on_each_pair's_order": {"agree": 1, "disagree": 0}, "mean_difference": 0.0, "mean_absolute_difference_as_percent_of_the_mean_size": 0.0, "mean_absolute_difference_in_changes_between_members_as_percent_of_their_mean_size": 0.0}, "BEEF-vdW against rev-vdW-DF2": {"on_each_member's_sign": {"agree": 2, "disagree": 0}, "on_each_pair's_order": {"agree": 1, "disagree": 0}, "mean_difference": 0.01, "mean_absolute_difference_as_percent_of_the_mean_size": 1.6, "mean_absolute_difference_in_changes_between_members_as_percent_of_their_mean_size": 0.0}}}]}